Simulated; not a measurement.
{"series": "Selective deposition: MoO₂Cl₂ [dichlorodioxomolybdenum] on a layer of OctPO₃H₂ [octylphosphonic acid] on each surface", "what_changes": "the surface", "about": "These values are gathered from the members' own records, and the series may have further members that aren't given here. A pair of members is compared in the methods that have both. The methods disagree on it if two put it in opposite orders, each by more than any stated margin, and it's otherwise too close to tell if one is within that margin. Signs are counted likewise. A percentage is null where the mean size is within the margin. Agreement between methods doesn't show that they're right.", "quantities": [{"quantity": "the whole precursor's adsorption energy on the full layer, in eV", "methods_and_checks": ["Plane-wave PAW DFT on slabs in the DFT code. Learned potentials proposed the structures, r²SCAN+rVV10 converged them, and any other method is a single point on those. Energies have no zero-point terms. Each member has the fastest of its searched reactions, by transition-state theory at 250 °C and 10 Pa, so the sort can change along the series. A product can fall back until its by-product leaves, or until a further step uses it up, which is assumed to take a second. An H atom that splits off an arriving molecule on a metal is assumed not to return. The layer is one packing in a small periodic cell, on an ideal slab, and a missing molecule repeats in every cell. A real layer has a range of gaps, and boundaries and dirt, and can spread aside to make room. A co-reactant can also change it, as by hydrolysing a silane's remaining ligands. So these numbers don't say whether a real film grows. No barrier in a layer has been checked against a measurement. Forty cases on layers were searched again, from another seed and with twice the effort. In r²SCAN+rVV10, 76 bound states moved by 0.06 eV on average (5% of the binding), and three were lower by 0.2 to 0.9 eV. 126 reactions' tops moved by 0.15 eV (13% of their mean distance from the gas's level): 12 were lower by 0.2 to 1.3 eV, and 14 higher by 0.2 to 1.0. So the fastest rate at 250 °C moved over a hundredfold on 17 of 75 faces. Both searches share their potentials and their rules for sites, and can miss the same path. These are calculated steps on ideal slabs, and no forecast of whether or where a film grows, even where the methods agree. A rule that we built on such steps called 22 of 50 published cases of selective deposition rightly (44%), where always saying “no selectivity” gets 25."], "members": [{"member": "amorphous Al₂O₃ with 7.2 OH per nm²", "r²SCAN+rVV10": -0.44, "rev-vdW-DF2": -0.34, "optB88-vdW": -0.51, "HSE06-D3(BJ)": -0.51, "ωB97M-V": -0.45}, {"member": "amorphous SiO₂ with 4.1 OH per nm²", "r²SCAN+rVV10": -0.52, "rev-vdW-DF2": -0.44, "optB88-vdW": -0.63, "HSE06-D3(BJ)": -0.58, "ωB97M-V": -0.56}, {"member": "amorphous Si₃N₄ with 4.3 NH₂ and 4.3 NH per nm²", "r²SCAN+rVV10": -0.39, "rev-vdW-DF2": -0.28, "optB88-vdW": -0.48, "HSE06-D3(BJ)": -0.44}]}, {"quantity": "the energy of the fastest reaction's top on the full layer, from the reactants, in eV", "methods_and_checks": ["Plane-wave PAW DFT on slabs in the DFT code. Learned potentials proposed the structures, r²SCAN+rVV10 converged them, and any other method is a single point on those. Energies have no zero-point terms. Each member has the fastest of its searched reactions, by transition-state theory at 250 °C and 10 Pa, so the sort can change along the series. A product can fall back until its by-product leaves, or until a further step uses it up, which is assumed to take a second. An H atom that splits off an arriving molecule on a metal is assumed not to return. The layer is one packing in a small periodic cell, on an ideal slab, and a missing molecule repeats in every cell. A real layer has a range of gaps, and boundaries and dirt, and can spread aside to make room. A co-reactant can also change it, as by hydrolysing a silane's remaining ligands. So these numbers don't say whether a real film grows. No barrier in a layer has been checked against a measurement. Forty cases on layers were searched again, from another seed and with twice the effort. In r²SCAN+rVV10, 76 bound states moved by 0.06 eV on average (5% of the binding), and three were lower by 0.2 to 0.9 eV. 126 reactions' tops moved by 0.15 eV (13% of their mean distance from the gas's level): 12 were lower by 0.2 to 1.3 eV, and 14 higher by 0.2 to 1.0. So the fastest rate at 250 °C moved over a hundredfold on 17 of 75 faces. Both searches share their potentials and their rules for sites, and can miss the same path. These are calculated steps on ideal slabs, and no forecast of whether or where a film grows, even where the methods agree. A rule that we built on such steps called 22 of 50 published cases of selective deposition rightly (44%), where always saying “no selectivity” gets 25."], "members": [{"member": "amorphous Al₂O₃ with 7.2 OH per nm²", "note": "[C₈H₁₇O₃P]H* + MoO₂Cl₂ → [C₈H₁₇O₃P]MoO₂Cl* + HCl, where the inhibitor's group is in square brackets. Its top is a constrained structure, and no saddle. Somewhere on its path other bonds changed too, or an inhibitor was pushed up. Its products apart lie higher still.", "r²SCAN+rVV10": 0.7, "rev-vdW-DF2": 1.11, "optB88-vdW": 0.88, "HSE06-D3(BJ)": 0.79, "ωB97M-V": 0.62}, {"member": "amorphous SiO₂ with 4.1 OH per nm²", "note": "[C₈H₁₇O₃P]H* + MoO₂Cl₂ → [C₈H₁₇O₃P]MoO₂Cl* + HCl, where the inhibitor's group is in square brackets. Somewhere on its path other bonds changed too, or an inhibitor was pushed up.", "r²SCAN+rVV10": 0.29, "rev-vdW-DF2": 0.58, "optB88-vdW": 0.32, "HSE06-D3(BJ)": 0.34, "ωB97M-V": 0.26}, {"member": "amorphous Si₃N₄ with 4.3 NH₂ and 4.3 NH per nm²", "note": "N–H* + MoO₂Cl₂ → N–MoO₂Cl* + HCl. Its top is a constrained structure, and no saddle. The path was still rising at its top, so the true one may be higher, unless that rise was only the springs' strain. Somewhere on its path other bonds changed too, or an inhibitor was pushed up.", "r²SCAN+rVV10": 1.19, "rev-vdW-DF2": 1.64, "optB88-vdW": 1.46, "HSE06-D3(BJ)": 1.12}]}, {"quantity": "the whole precursor's adsorption energy on the layer with one molecule missing, in eV", "methods_and_checks": ["Plane-wave PAW DFT on slabs in the DFT code. Learned potentials proposed the structures, r²SCAN+rVV10 converged them, and any other method is a single point on those. Energies have no zero-point terms. Each member has the fastest of its searched reactions, by transition-state theory at 250 °C and 10 Pa, so the sort can change along the series. A product can fall back until its by-product leaves, or until a further step uses it up, which is assumed to take a second. An H atom that splits off an arriving molecule on a metal is assumed not to return. The layer is one packing in a small periodic cell, on an ideal slab, and a missing molecule repeats in every cell. A real layer has a range of gaps, and boundaries and dirt, and can spread aside to make room. A co-reactant can also change it, as by hydrolysing a silane's remaining ligands. So these numbers don't say whether a real film grows. No barrier in a layer has been checked against a measurement. Forty cases on layers were searched again, from another seed and with twice the effort. In r²SCAN+rVV10, 76 bound states moved by 0.06 eV on average (5% of the binding), and three were lower by 0.2 to 0.9 eV. 126 reactions' tops moved by 0.15 eV (13% of their mean distance from the gas's level): 12 were lower by 0.2 to 1.3 eV, and 14 higher by 0.2 to 1.0. So the fastest rate at 250 °C moved over a hundredfold on 17 of 75 faces. Both searches share their potentials and their rules for sites, and can miss the same path. These are calculated steps on ideal slabs, and no forecast of whether or where a film grows, even where the methods agree. A rule that we built on such steps called 22 of 50 published cases of selective deposition rightly (44%), where always saying “no selectivity” gets 25."], "members": [{"member": "amorphous Al₂O₃ with 7.2 OH per nm²", "r²SCAN+rVV10": -0.96, "rev-vdW-DF2": -0.68, "optB88-vdW": -0.94, "HSE06-D3(BJ)": -0.92, "ωB97M-V": -1.12}, {"member": "amorphous SiO₂ with 4.1 OH per nm²", "r²SCAN+rVV10": -0.42, "rev-vdW-DF2": -0.33, "optB88-vdW": -0.52, "HSE06-D3(BJ)": -0.47, "ωB97M-V": -0.44}, {"member": "amorphous Si₃N₄ with 4.3 NH₂ and 4.3 NH per nm²", "r²SCAN+rVV10": -0.55, "rev-vdW-DF2": -0.44, "optB88-vdW": -0.66, "HSE06-D3(BJ)": -0.61, "ωB97M-V": -0.59}]}, {"quantity": "the energy of the fastest reaction's top on the layer with one molecule missing, from the reactants, in eV", "methods_and_checks": ["Plane-wave PAW DFT on slabs in the DFT code. Learned potentials proposed the structures, r²SCAN+rVV10 converged them, and any other method is a single point on those. Energies have no zero-point terms. Each member has the fastest of its searched reactions, by transition-state theory at 250 °C and 10 Pa, so the sort can change along the series. A product can fall back until its by-product leaves, or until a further step uses it up, which is assumed to take a second. An H atom that splits off an arriving molecule on a metal is assumed not to return. The layer is one packing in a small periodic cell, on an ideal slab, and a missing molecule repeats in every cell. A real layer has a range of gaps, and boundaries and dirt, and can spread aside to make room. A co-reactant can also change it, as by hydrolysing a silane's remaining ligands. So these numbers don't say whether a real film grows. No barrier in a layer has been checked against a measurement. Forty cases on layers were searched again, from another seed and with twice the effort. In r²SCAN+rVV10, 76 bound states moved by 0.06 eV on average (5% of the binding), and three were lower by 0.2 to 0.9 eV. 126 reactions' tops moved by 0.15 eV (13% of their mean distance from the gas's level): 12 were lower by 0.2 to 1.3 eV, and 14 higher by 0.2 to 1.0. So the fastest rate at 250 °C moved over a hundredfold on 17 of 75 faces. Both searches share their potentials and their rules for sites, and can miss the same path. These are calculated steps on ideal slabs, and no forecast of whether or where a film grows, even where the methods agree. A rule that we built on such steps called 22 of 50 published cases of selective deposition rightly (44%), where always saying “no selectivity” gets 25."], "members": [{"member": "amorphous Al₂O₃ with 7.2 OH per nm²", "note": "[C₈H₁₇O₃P]H* + MoO₂Cl₂ → [C₈H₁₇O₃P]MoO₂Cl* + HCl, where the inhibitor's group is in square brackets. Its top is a constrained structure, and no saddle. Somewhere on its path other bonds changed too, or an inhibitor was pushed up. Its products apart lie higher still.", "r²SCAN+rVV10": -0.39, "rev-vdW-DF2": -0.11, "optB88-vdW": -0.37, "HSE06-D3(BJ)": -0.29, "ωB97M-V": -0.45}, {"member": "amorphous SiO₂ with 4.1 OH per nm²", "note": "O–H* + MoO₂Cl₂ → O–MoO₂Cl* + HCl. Its top is a constrained structure, and no saddle. Somewhere on its path other bonds changed too, or an inhibitor was pushed up.", "r²SCAN+rVV10": -0.25, "rev-vdW-DF2": -0.13, "optB88-vdW": -0.26, "HSE06-D3(BJ)": -0.26, "ωB97M-V": -0.19}, {"member": "amorphous Si₃N₄ with 4.3 NH₂ and 4.3 NH per nm²", "note": "[C₈H₁₇O₃P]H* + MoO₂Cl₂ → [C₈H₁₇O₃P]MoO₂Cl* + HCl, where the inhibitor's group is in square brackets.", "r²SCAN+rVV10": -0.05, "rev-vdW-DF2": 0.2, "optB88-vdW": -0.06, "HSE06-D3(BJ)": -0.06, "ωB97M-V": -0.1}]}]}